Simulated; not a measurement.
{"material": "amorphous Al₄₇Sc₃₀Si₂₃ oxide", "family": "silicate, aluminate and oxynitride glasses", "design": {"Al": 47, "Mg": 0, "Sr": 0, "La": 0, "Y": 0, "Sc": 30, "Ta": 0, "Ti": 0, "nitrogen": 0}, "nominal_atomic_percent": {"Al": 17.97, "Sc": 11.47, "Si": 8.79, "O": 61.76}, "method": "One small cell of this glass, which a learned potential quenched from the melt. r²SCAN in the DFT code relaxed the atoms without spin, in a cell whose volume the potential had set, and HSE06 was run on the result. A gap lies between a cell's highest filled and lowest empty levels at Γ, so tail and defect states count. The formation energy is from the elements' crystals and O₂ and N₂ molecules, with no correction. The quench is many orders of magnitude faster than any real melt's, and the glass has no hydrogen or pores, so a deposited film may be denser or lighter. This composition may crystallise or unmix when it is really melted.", "check_against_measurements": "None of these values has been checked against measurements.", "atoms_in_the_cell": {"Al": 15, "O": 50, "Sc": 9, "Si": 7}, "shows_crystalline_order": false, "formation_energy_ev_per_atom": -3.238, "r2scan_gap_ev": 3.902, "hse06_gap_ev": 5.213, "relaxation": {"converged": true, "steps": 8, "energy_change_ev": -0.137, "largest_force_left_ev_per_angstrom": 0.014}, "structure_from_the_learned_potential": {"cubic_cell_side_angstrom": 9.986, "positions_angstrom": {"Al": [[4.753, 4.559, 3.365], [0.454, 6.322, 9.842], [0.042, 4.528, 4.422], [8.147, 6.169, 1.702], [9.568, 1.943, 4.795], [2.885, 7.362, 0.534], [3.123, 9.328, 3.01], [7.97, 6.475, 4.43], [2.545, 2.448, 3.636], [0.842, 8.929, 8.36], [4.819, 2.874, 5.95], [7.44, 3.916, 6.364], [5.395, 7.362, 3.306], [3.119, 4.397, 0.966], [5.146, 5.712, 6.347]], "O": [[9.17, 5.089, 0.488], [2.703, 8.425, 4.46], [7.164, 1.276, 8.11], [4.516, 7.389, 9.919], [4.52, 4.523, 5.12], [0.25, 0.16, 0.72], [7.429, 2.976, 0.026], [8.418, 2.094, 3.43], [2.665, 1.007, 2.627], [5.7, 3.94, 7.212], [6.847, 6.111, 0.437], [3.499, 2.074, 5.067], [5.834, 6.36, 7.977], [4.616, 4.658, 9.866], [0.81, 5.717, 5.378], [9.27, 9.881, 8.243], [6.524, 2.623, 5.279], [1.23, 8.457, 6.706], [9.378, 7.474, 1.116], [5.917, 1.513, 2.91], [8.552, 0.535, 5.766], [1.84, 2.756, 7.392], [4.861, 8.953, 2.834], [9.795, 2.863, 9.216], [2.07, 5.826, 0.944], [7.116, 7.115, 3.011], [3.953, 9.257, 6.618], [6.94, 8.883, 7.383], [5.127, 7.34, 5.102], [3.432, 3.645, 2.557], [0.93, 3.114, 3.879], [9.014, 3.513, 5.578], [8.627, 7.618, 5.565], [0.98, 0.887, 5.232], [9.701, 9.1, 3.15], [4.477, 6.093, 2.615], [2.602, 8.811, 1.425], [3.406, 6.596, 6.613], [7.046, 5.588, 5.715], [1.181, 4.999, 8.627], [7.844, 9.715, 1.125], [8.124, 4.566, 7.963], [9.535, 7.037, 8.338], [2.3, 3.014, 0.079], [6.418, 4.041, 3.085], [8.956, 5.481, 3.318], [1.661, 7.619, 9.264], [4.948, 0.863, 9.919], [4.558, 1.71, 7.399], [2.066, 0.251, 8.622]], "Sc": [[8.604, 1.169, 9.775], [2.49, 1.029, 6.628], [7.829, 6.926, 7.363], [5.57, 2.779, 8.926], [0.102, 9.005, 5.078], [5.186, 9.897, 8.067], [2.261, 0.724, 0.561], [1.338, 6.409, 7.049], [5.881, 0.17, 1.596]], "Si": [[6.895, 2.569, 3.624], [5.471, 6.109, 9.588], [7.993, 0.149, 7.213], [3.678, 7.95, 5.699], [8.548, 4.011, 9.415], [1.352, 3.39, 8.745], [9.326, 9.062, 1.608]]}}, "structure_relaxed_by_dft": {"cubic_cell_side_angstrom": 9.986, "positions_angstrom": {"Al": [[4.759, 4.6, 3.367], [0.424, 6.316, 9.829], [0.059, 4.515, 4.415], [8.12, 6.143, 1.72], [9.573, 1.936, 4.768], [2.85, 7.359, 0.554], [3.14, 9.343, 3.023], [7.987, 6.492, 4.447], [2.562, 2.459, 3.63], [0.848, 8.92, 8.351], [4.839, 2.878, 5.941], [7.454, 3.903, 6.359], [5.402, 7.383, 3.321], [3.095, 4.389, 0.978], [5.158, 5.738, 6.33]], "O": [[9.153, 5.069, 0.493], [2.73, 8.451, 4.477], [7.204, 1.285, 8.048], [4.474, 7.351, 9.932], [4.528, 4.532, 5.129], [0.215, 0.135, 0.718], [7.416, 2.978, 9.975], [8.408, 2.103, 3.415], [2.668, 1.011, 2.631], [5.728, 3.904, 7.224], [6.81, 6.107, 0.464], [3.508, 2.077, 5.071], [5.818, 6.338, 7.989], [4.606, 4.632, 9.868], [0.834, 5.698, 5.372], [9.276, 9.881, 8.232], [6.526, 2.638, 5.25], [1.219, 8.429, 6.706], [9.337, 7.466, 1.115], [5.881, 1.582, 2.866], [8.568, 0.498, 5.731], [1.85, 2.764, 7.389], [4.872, 8.969, 2.828], [9.795, 2.854, 9.202], [2.058, 5.819, 0.966], [7.12, 7.121, 3.033], [3.945, 9.268, 6.652], [6.957, 8.879, 7.388], [5.135, 7.357, 5.118], [3.45, 3.661, 2.57], [0.928, 3.091, 3.862], [9.03, 3.496, 5.576], [8.652, 7.61, 5.6], [0.981, 0.873, 5.247], [9.677, 9.1, 3.148], [4.468, 6.131, 2.631], [2.599, 8.825, 1.442], [3.401, 6.608, 6.613], [7.056, 5.585, 5.725], [1.177, 4.993, 8.634], [7.83, 9.727, 1.122], [8.158, 4.581, 7.95], [9.519, 7.013, 8.323], [2.297, 2.999, 0.084], [6.421, 4.072, 3.074], [8.958, 5.482, 3.337], [1.623, 7.624, 9.296], [5.07, 0.871, 9.889], [4.563, 1.724, 7.406], [2.041, 0.266, 8.639]], "Sc": [[8.592, 1.158, 9.739], [2.492, 1.04, 6.62], [7.826, 6.9, 7.369], [5.535, 2.797, 8.942], [0.138, 8.983, 5.077], [5.232, 9.929, 8.036], [2.189, 0.698, 0.583], [1.342, 6.379, 7.03], [5.901, 0.19, 1.628]], "Si": [[6.893, 2.599, 3.6], [5.449, 6.103, 9.597], [8.013, 0.132, 7.181], [3.688, 7.965, 5.724], [8.55, 4.004, 9.398], [1.357, 3.387, 8.744], [9.292, 9.045, 1.617]]}}, "run_times": ["a learned potential's quench at 7 K/ps in LAMMPS, 4 melts to a run, 4 runs (400 atoms): 3,106 to 4,659 s each on 4 vCPUs (AMD EPYC, Intel Xeon).", "a learned potential's quench of 6 small cells in LAMMPS (81 atoms): 242 s on 4 vCPUs (AMD EPYC).", "r²SCAN relaxation, 6 runs (81 atoms): 39 to 64 s each on 16 vCPUs (Intel Xeon).", "r²SCAN single point, 6 runs (81 atoms): 9 to 17 s each on 16 vCPUs (Intel Xeon).", "HSE06 single point, 6 runs (81 atoms): 10 to 45 s each on 16 vCPUs (AMD EPYC, Intel Xeon)."]}